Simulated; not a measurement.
{"formula": "Rb5Te2Cl2", "space_group": "Cmce", "property": "magnetic ground state among collinear orders", "method": {"name": "r²SCAN+rVV10", "program": "dft", "known_error": "On insulators without a U in our tests, it told rightly whether a magnet has a net moment or is an antiferromagnet in 124 of 135, missed measured ordered moments by 0.4 μB on average, and gave an order to 9 of 22 that really have none. Its competing phases and elements may have used any of our builds. Put on one zero, their energies agreed within 0.13 meV per atom in nine of ten, but about one magnetic run in fifty ended in another state."}, "notes": ["The moments are spins alone, and a site's is that within a sphere whose radius is about 0.4 of its atom's shortest bond.", "The values with spin–orbit coupling rest on a further run, with no atom moved and the spins started along c. All the others leave it out.", "Where the moments lie on non-metals, the gap in r²SCAN+rVV10 can be far narrower than a hybrid functional's."], "caution": "Some of these results are doubtful; see the notes after them.", "values": {"magnetic_order": "ferromagnetic", "kind_of_order_is_decided_in_this_method": false, "net_moment_μB_per_formula_unit": 1.0, "magnetisation_T": 0.033, "site_moments_μB": {"Te": 0.33}, "with_spin_orbit": {"sizes_of_spin_moments_μB": {"Te": 0.32}, "net_spin_moment_μB_per_formula_unit": 0.97}, "without_it_on_the_same_k_points": {"sizes_of_spin_moments_μB": {"Te": 0.33}, "net_spin_moment_μB_per_formula_unit": 1.0}, "list_of_orders": [{"order": "spins opposed in none of the Te–Te pairs at 5.07 Å and all at 8.64 Å", "energy_meV_per_magnetic_atom": 0.0}, {"order": "parallel spins", "energy_meV_per_magnetic_atom": 0}, {"order": "spins opposed in half of the Te–Te pairs at 5.07 Å and half at 8.64 Å", "energy_meV_per_magnetic_atom": 0.5}, {"order": "spins opposed in all of the Te–Te pairs at 5.07 Å and all at 8.64 Å", "energy_meV_per_magnetic_atom": 2.6}]}, "structure": {"cell": {"a": 16.718, "b": 9.126, "c": 9.257}, "sites": [["Rb", "4a", 0, 0, 0], ["Rb", "16g", 0.1455, 0.1689, 0.3408], ["Te", "8f", 0, 0.1285, 0.6312], ["Cl", "8d", 0.2017, 0, 0]], "relaxed_in": "r²SCAN+rVV10", "starting_structure": "a guess, made by putting other elements into a known structure and scaling its cell"}, "ground_state": {"method": "r²SCAN+rVV10", "program": "dft", "energy_above_hull_meV_per_atom": 73}, "notes_on_the_results": {"notes": ["By their coarse meshes of k-points, the list's energies can be several meV off.", "The magnetic order is undecided, since the lowest states are too close to rank with confidence. One of them has opposed spins and no net moment, and the values are for another.", "This is the lowest state found from 12 collinear starts. The list's distances and energies, per Te, are from rougher runs with fewer k-points, on the structure relaxed from parallel spins. With the full k-points, and relaxed only where that promised a gain, the best other state lies within 0.1 meV per Te of it. In the rougher runs, an opposed order at +0.5 meV per Te has a gap in r²SCAN+rVV10 that is 0.08 eV wider than parallel spins'. The list leaves out further states, from +2.6 up."]}}